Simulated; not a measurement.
{"film": "amorphous In–Ga–Zn oxide (In:Ga:Zn = 2:1:1)", "defect": "one added F", "series": "Added F atoms in amorphous In–Ga–Zn oxide (In:Ga:Zn = 2:1:1), from site to site", "method": "Plane-wave PAW DFT in our DFT code, at the one k-point (¼, ¼, ¼) and at the film's own fixed lattice. r²SCAN found the structures, with the middle of a smooth cutoff at 330 eV in the searches and then at 540 eV. HSE06, DD-PBE0 and HISS are single points at those structures, at 510 eV. DD-PBE0 has 1/ε∞ = 0.267 of exact exchange, by the film's calculated ε∞, and HISS is a double range-separated hybrid. An even number of electrons was relaxed without spin, and then tested for a lower magnetic state in r²SCAN, but not in the hybrids. \"HSE06, relaxed\" is no single point, but has each structure converged again in HSE06. At each charge DFT relaxed starting structures about the site. Where a first round of those gave a form of the wanted sort, with an even number of electrons, a learned potential proposed more. The lowest form of that sort was taken, which needn't be the lowest in the cell. Where hops were searched, it then settled, step by step, into any lower minimum that it reaches with its charge kept, either over less than 0.2 eV or, if that minimum is no hop away, by a way no higher than its lowest hop. The film wasn't annealed about it. Only the ion F⁻ was searched, between the film's atoms or in the place of an O that it pushes out. The first starts lay within about 3.5 Å of the chosen O, and were followed wherever they relaxed to. A hop moves the defect by over 1.5 Å, or changes which anions are bonded to each other. It keeps its charge all the way, and in r²SCAN has a barrier back of at least 0.15 eV. Ways on which the charge leaves for a band weren't aimed at, and don't count. A move of under 2.5 Å counts only if the ion both loses a metal and gains one. Changing places with an O was hardly searched. A hop may only cross the void that it's in, and leaving that can take several times as much, so the lowest doesn't show how mobile it is. A hop's barrier is r²SCAN's highest saddle over the start, with no zero-point energy or correction for images. Where it has several, those within 0.1 eV of that one were tested too, and some lower ones, as where its prefactor is large. Its rate adds the waiting time over any of them that lengthens the wait by a quarter or more in some method. An untested one may still be the slowest. A rate is along that one way, and counts no time in any minimum but the start. A hop's end may fall further. A single hop may be undone, so these aren't the activation energies of diffusion. Climbing-image nudged elastic bands (NEBs) ran towards the likeliest neighbouring minima. A saddle was sought at each hump, and any that converged was relaxed down both sides, until saddles, or NEBs with no hump, joined the two ends, or a few rounds had run. The lowest hops found are given, with each sort of end in turn. Rates are from harmonic transition-state theory with quantum modes and no thermal expansion, times Skodje and Truhlar's tunnelling factor for a parabolic barrier. A prefactor is one saddle's rate divided by exp(−barrier/kT), so it includes the zero-point energy, which the barrier leaves out. Every method's rate has r²SCAN's prefactor, in which any other mode within 15 cm⁻¹ of zero counts as 15. The modes are the whole cell's, at the lower cutoff. Structures and charges are r²SCAN's. A way that was still unjoined after a few rounds of NEBs was dropped, unless those put it under every joined hop, in which case more were run. In, Ga and Zn count as bonded to O, F or N within 2.65, 2.35 and 2.5 Å, and to Cl within 0.35 more. Two anions are bonded within 2.1 Å, or 2.3 with Cl. A metal's count of O leaves out an added O₂. Its bond to O is broken or made if it passes that length by 0.15 Å on both sides.", "film's_making": "The film is modelled by 8 cubic, periodic and stoichiometric cells of 171 atoms, with no surface and no hydrogen of their own. A learned potential cooled each from a melt, at 10 K/ps from 1,900 to 700 K, at no pressure. r²SCAN relaxed the cells to zero pressure, though a cube keeps a shear stress of about 1 GPa, and aged them: it put a vacancy (neutral, and +2) or a proton at each O, or a hydride beside each metal atom, relaxed, undid that and relaxed again, and kept any form that was over 0.04 eV lower with no O–O or metal–metal bond. A wider search can still find lower ones. A sputtered or ALD film isn't made so, and its structure may differ.", "known_errors": "At 14 sites of seven such defects in two compositions, r²SCAN's search was repeated with about twice the starts and paths. Two, of F and Cl in an O's place, found lower starts and hadn't ended. Of the others' 14 lowest barriers, eight stayed within 0.05 eV, and six fell, by 3 to 23%, so a lower hop is often missed. Converged again in cells four times as large, in r²SCAN at the lower cutoff, 13 barriers moved by 0.06 eV (root mean square; 4% of their mean), and one of them by about 20%. Another, which moves 26 atoms, didn't converge there. At the same structures, 94 r²SCAN barriers, none of them O₂'s, differed in VASP by 0.05 eV (root mean square; 4% of their mean), and the oxide ion's by 9%. Against the RPA at the same structures, 131 barriers of F, Cl, N₂ and the oxide ion differed by 8% in r²SCAN, 4% in HSE06, 5% in DD-PBE0 and 14% in HISS (root mean squares, over their mean of 1.3 eV). These defects' prefactors weren't tested, and nor was the harmonic approximation.", "lab_check": "We know of no measured barrier or rate that is surely this defect's, so these values are unchecked.", "cell": {"atoms": "In36 Ga18 Zn18 O99", "side_Å": 13.0, "film's_density_g/cm³": 6.1}, "site": "cell 4, site 132, an O that was chosen at random, apart from its cell's others", "charges": [{"charge": "−1", "start": {"it_is": "a fluoride ion", "its_anions": [{"atom": "F", "its_metals_(and_how_many_O_each_has)": "In at 2.11 Å (5 O), In at 2.30 Å (5 O)", "Bader_charge_e": -0.8}]}, "search": "21 relaxations at neighbouring places, 29 NEBs and 18 saddles, some of which may be the same", "hops": [{"hop": "F moves to another place", "its_move_Å": 1.61, "its_metals": {"kept": "In", "lost": "In", "gained": "In"}, "saddles_on_the_way": 2, "at_the_highest": "a rearrangement on the way", "film's_change": {"furthest_move": "F by 1.61 Å", "move_over_0.5_Å": "1 F, 5 O, 1 In and 1 Zn", "bonds_broken": "4 In–O, 1 Ga–O and 1 Zn–O", "bonds_made": "6 In–O, 1 Ga–O and 4 Zn–O"}, "saddle": {"its_unstable_mode_moves_most": "O", "its_anions": [{"atom": "F", "its_metals_(and_how_many_O_each_has)": "In at 2.06 Å (4 O), In at 2.44 Å (5 O)", "Bader_charge_e": -0.79}], "moving_O's_metals": "Ga at 1.82 Å (4 O), In at 2.12 Å (5 O)", "atoms_within_3.5_Å_of_the_moving_O_xyz": "O 0.00 0.00 0.00; Ga -1.31 -0.83 0.95; In 0.48 -0.71 -1.93; Ga 2.08 -1.16 0.45; O 0.89 -2.55 0.01; O 0.09 2.61 1.37; O 2.55 -0.75 -1.28; O 2.44 0.14 1.66; In -0.92 2.82 -0.43; O -2.18 0.41 2.06; O -1.39 -1.28 -2.52; O -2.83 -1.47 0.15; O -0.80 -1.84 2.55; F -2.23 1.90 -1.72; O 0.80 0.98 -3.20", "imaginary_wavenumber_cm⁻¹": 95}, "end": {"it_is": "a fluoride ion", "its_anions": [{"atom": "F", "its_metals_(and_how_many_O_each_has)": "In at 2.11 Å (4 O), In at 2.32 Å (5 O)", "Bader_charge_e": -0.8}]}, "end_over_the_start_eV": {"r²SCAN": 0.09, "HSE06": 0.03, "DD-PBE0": 0.03, "HISS": 0.04, "HSE06, relaxed": 0.01}, "barrier_eV": {"r²SCAN": 0.54, "HSE06": 0.43, "DD-PBE0": 0.43, "HISS": 0.42, "HSE06, relaxed": 0.41}, "barrier's_range_across_methods": {"eV": 0.12, "percent_of_their_mean": 27}, "zero-point_change_eV": 0.02, "rates": {"100 °C": {"prefactor_THz": 0.91, "log10_of_the_rate_per_second": {"r²SCAN": 4.7, "HSE06": 6.1, "DD-PBE0": 6.1, "HISS": 6.4, "HSE06, relaxed": 6.4}, "range_in_decades": 1.6}, "250 °C": {"prefactor_THz": 1.1, "log10_of_the_rate_per_second": {"r²SCAN": 6.9, "HSE06": 7.8, "DD-PBE0": 7.9, "HISS": 8.0, "HSE06, relaxed": 8.0}, "range_in_decades": 1.2}, "400 °C": {"prefactor_THz": 1.1, "log10_of_the_rate_per_second": {"r²SCAN": 8.0, "HSE06": 8.8, "DD-PBE0": 8.8, "HISS": 8.9, "HSE06, relaxed": 8.9}, "range_in_decades": 0.9}}}, {"hop": "F moves to another place", "its_move_Å": 3.09, "its_metals": {"kept": "none", "lost": "In2", "gained": "In2"}, "saddles_on_the_way": 2, "film's_change": {"furthest_move": "F by 3.09 Å", "move_over_0.5_Å": "1 F, 7 O, 1 In, 1 Ga and 1 Zn", "bonds_broken": "3 In–O and 4 Ga–O", "bonds_made": "2 In–O, 1 Ga–O and 2 Zn–O"}, "saddle": {"its_unstable_mode_moves_most": "F", "its_anions": [{"atom": "F", "its_metals_(and_how_many_O_each_has)": "In at 2.28 Å (4 O), In at 2.38 Å (5 O), In at 2.55 Å (5 O)", "Bader_charge_e": -0.81}], "atoms_within_3.5_Å_of_the_moving_F_xyz": "F 0.00 0.00 0.00; In 0.32 1.03 2.01; In 1.46 -1.75 0.68; O 2.42 -0.18 -0.51; In 1.20 -0.53 -2.19; O -1.51 1.70 1.35; O -0.39 -2.63 0.41; O 0.79 -0.96 2.57; O 1.72 2.34 1.10; O -0.29 -1.97 -2.54; O -0.41 0.57 -3.19; Ga 2.85 1.64 -0.20; O -3.18 0.53 -1.06; In -2.44 -2.30 0.83; In -2.02 1.65 -2.27", "imaginary_wavenumber_cm⁻¹": 50}, "end": {"it_is": "a fluoride ion", "its_anions": [{"atom": "F", "its_metals_(and_how_many_O_each_has)": "In at 2.15 Å (4 O), In at 2.18 Å (5 O)", "Bader_charge_e": -0.79}]}, "end_over_the_start_eV": {"r²SCAN": 0.87, "HSE06": 0.8, "DD-PBE0": 0.8, "HISS": 0.71, "HSE06, relaxed": 0.8}, "barrier_eV": {"r²SCAN": 1.29, "HSE06": 1.25, "DD-PBE0": 1.25, "HISS": 1.24, "HSE06, relaxed": 1.25}, "barrier's_range_across_methods": {"eV": 0.05, "percent_of_their_mean": 4}, "zero-point_change_eV": -0.01, "rates": {"100 °C": {"prefactor_THz": 1.9, "log10_of_the_rate_per_second": {"r²SCAN": -5.1, "HSE06": -4.5, "DD-PBE0": -4.7, "HISS": -4.5, "HSE06, relaxed": -4.6}, "range_in_decades": 0.6}, "250 °C": {"prefactor_THz": 2.0, "log10_of_the_rate_per_second": {"r²SCAN": -0.1, "HSE06": 0.3, "DD-PBE0": 0.2, "HISS": 0.4, "HSE06, relaxed": 0.3}, "range_in_decades": 0.5}, "400 °C": {"prefactor_THz": 2.1, "log10_of_the_rate_per_second": {"r²SCAN": 2.7, "HSE06": 3.0, "DD-PBE0": 2.9, "HISS": 3.0, "HSE06, relaxed": 3.0}, "range_in_decades": 0.4}}}], "barriers_of_the_other_hops_that_were_found,_in_r²SCAN_at_the_lower_cutoff_eV": [1.48, 1.9, 2.09], "notes": ["r²SCAN's search also met a minimum 0.37 eV under the start, with the defect 4.2 Å away and 17 of the atoms moved by over 0.5 Å. That may be a gain of the film's own."]}], "note_on_the_runs": "A run of rough relaxations has up to four, with the time of all and the steps of the longest.", "run_times": ["rough r²SCAN relaxations of a search, in our DFT code, 6 runs (172 atoms): 213 to 1,353 s each on 4 vCPUs (AMD EPYC, Intel Xeon).", "rough r²SCAN bands, with their saddles and descents, in our DFT code, 29 runs (172 atoms): 170 to 4,864 s each on 4 vCPUs (AMD EPYC, AMD EPYC 9755, Intel Xeon).", "r²SCAN saddle search and single point, in our DFT code, 2 runs (172 atoms): 269 to 312 s each on 8 vCPUs (AMD EPYC 9755).", "single points in HSE06, DD-PBE0, HISS, with the search for lower states, in our DFT code, 4 runs (172 atoms): 41 to 58 s each on one H100.", "HSE06 saddle search and single point, in our DFT code, 2 runs (172 atoms): 32 to 34 s each on one H100.", "r²SCAN relaxation and single point, in our DFT code, 2 runs (172 atoms): 223 to 291 s each on 8 vCPUs (AMD EPYC 9755).", "HSE06 relaxation and single point, in our DFT code, 2 runs (172 atoms): 25 to 40 s each on one H100.", "the whole cell's rough r²SCAN force constants, by finite differences, in our DFT code, 3 runs (172 atoms): 208 to 221 s each on one H100."]}